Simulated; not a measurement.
{"formula": "Sc5SiO5", "space_group": "C2/m", "property": "surface energy and work function", "of": {"face": "(1 1 0)", "terminations": ["Sc, with O at 0.73 Å beneath it as cut", "O, with O at 0.13 Å and Sc at 0.46 Å beneath it as cut"]}, "method": {"name": "r²SCAN on a slab", "program": "dft"}, "notes": ["The cut breaks 16.2 Sc–O (2.33 to 2.55 Å) and 2.7 Sc–Si (2.36 Å) bonds per nm², for the two new faces together.", "The slab's two sides differ, so its energy and stress are their means, and any pair of numbers is in the order of the terminations.", "The slab is bare and stoichiometric. A learned potential (PET-OMat) chose its cut and starting positions, from which r²SCAN relaxed it, with its middle held."], "caution": "Some of these results are doubtful; see the notes after them.", "structure": {"cell": {"a": 11.006, "b": 4.728, "c": 6.757, "beta": 116.22}, "sites": [["Sc", "2a", 0, 0, 0], ["Sc", "4i", 0.2799, 0, 0.6656], ["Sc", "4i", 0.3526, 0, 0.2025], ["Si", "2b", 0, 0.5, 0], ["O", "2d", 0, 0.5, 0.5], ["O", "4i", 0.1721, 0, 0.8433], ["O", "4i", 0.2025, 0, 0.3225]], "relaxed_in": "r²SCAN", "starting_structure": "a guess, made by putting other elements into a known structure and scaling its cell", "slab": {"atoms": 33, "thickness_A": 12.8, "surface_cell": {"a": 5.99, "b": 6.76, "gamma": 114.0}}}, "values": {"mean_surface_energy_J_per_m2": null, "work_function_eV": null}, "ground_state": {"method": "r²SCAN", "program": "dft", "energy_above_hull_meV_per_atom": 429, "magnetic_order": "none"}, "notes_on_the_results": {"notes": ["More than 3.5 Å below the face, neighbouring atoms move 0.5 Å against each other as the slab relaxes, so it may no longer be a piece of this crystal. So its figures are unreliable, and none is given as a value.", "The remaining notes are on the crystal's structure and ground state.", "The crystal's relaxation moved far from the starting structure."], "on_the_method": {"known_error": "None applies, since it gives no value."}}, "run_times": {"this_property": ["The learned potential PET-OMat, first guess at the structure, which DFT may not use (11 atoms): 9 s on 4 vCPUs (AMD EPYC).", "The learned potential PET-OMat, screening and relaxations of candidate slabs, 3 runs (at most 112 atoms): from 2.9 min (1 face) to 9.7 min (15 faces) on 16 vCPUs (AMD EPYC), summing to 16 min.", "r²SCAN relaxation in a fixed cell, 5 runs (cell with vacuum): from 67 s (55 atoms, 24 k-points, 7 steps) to 6.1 min (66 atoms, 24 k-points, 6 steps) on 16 vCPUs (Intel Xeon), summing to 13 min.", "r²SCAN single point, 10 runs: from 29 s (11 atoms, 1,280 k-points) to 4.0 min (66 atoms, 48 k-points, cell with vacuum) on 16 vCPUs, summing to 17 min.", "Together these used 12 vCPU-hours.", "These runs were for 5 cuts of its faces together."]}}